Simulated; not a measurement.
{"title": "Diffusion of Li through CoSi₂, as an interstitial", "series": ["Guests in CoSi₂, between the sites", "Li in silicides, between the sites"], "method": "Plane-wave PAW DFT in our DFT code, in a neutral periodic cell of the ideal crystal, of fixed size, at 0 K, with no zero-point energy or spin–orbit coupling. The learned potential PET-OMat-S 1.0 proposed starting structures, and gives none of the values. r²SCAN relaxed them with quicker settings: a 2×2×2 k-mesh, a smearing of 0.2 eV, coarser grids, larger cores for a host's late metals, and plane waves that fade out around 390 eV. r²SCAN's energies are single points at those structures, on a 5×5×5 mesh (interpolated from a coarser one) with that cutoff at 510 eV and a search for lower electronic and magnetic states, and are extrapolated from a smearing of 0.1 eV to none. PBEsol, RPBE and optB86b-vdW gave single points on the coarse mesh, with spin only where r²SCAN has moments and with those structures stretched to each one's own lattice, and take r²SCAN's correction for the mesh.", "search": "The potential found 32 forms and tried 106 paths between them. r²SCAN then made 21 relaxations, screened the saddles that could matter by single points, and made 4 climbing-image elastic bands, from bent starts. No saddle's vibrations were calculated. The search lets the guest push out a host atom that stays near, but adds no other defect to the ideal crystal. This is diffusion through the perfect lattice, while in a real film grain boundaries are often much faster.", "definitions": "The migration barrier is the highest saddle of the lowest path found on which the guest can travel without end, over the defect's lowest form. The highest saddle over the guest's own element is the solution energy plus the barrier. The guest comes from body-centred cubic Li. A relaxation volume is by how much the defect would swell a free crystal, and directions are on the conventional cell's three axes.", "known_errors": "Interstitials' barriers in compounds haven't been checked against measurements. In tests, a final mesh 1.6 times as dense moved 9 barriers by 0.01 eV on average (0.4% of their size, and 0.03 eV at most), and 21 vacancies' formation energies by 0.03 eV on average (1.4% of their size, and 0.13 eV at most). Cells of twice the size moved 14 barriers by 0.09 eV on average (3.0% of their size, and 0.39 eV at most), and 12 vacancies' formation energies by 0.07 eV on average (2.3% of their size, and 0.29 eV at most). VASP in our DFT code's place moved 7 barriers by 0.01 eV on average (0.3% of their size, and 0.02 eV at most), and 4 vacancies' formation energies by 0.01 eV on average (0.3% of their size, and 0.02 eV at most). The search can miss a lower path or form. Of 53 routes that a test searched again, twice as hard and with other potentials, 4 ended with a saddle or a resting form over 0.1 eV lower, and 2 with one that much higher, by up to 23% of the barrier. ", "host": {"name": "CoSi₂", "structure": "fluorite", "space_group": "Fm-3m (225)", "r²SCAN lattice constants, Å": [5.316, 5.316, 5.316], "r²SCAN bulk modulus, GPa": 197, "supercell": "192 sites, at least 15.04 Å from their images", "formation energy, eV per atom": {"r²SCAN": -0.41, "PBEsol": -0.58, "RPBE": -0.41, "optB86b-vdW": -0.45}, "r²SCAN mean Bader charges, e": {"Co": -1.16, "Si": 0.58}, "r²SCAN chemical potentials, in eV from the pure elements'": {"Co-rich": {"Co": 0.0, "Si": -0.62}, "Si-rich": {"Co": -1.23, "Si": 0.0}}}, "values": {"migration barrier, eV": {"r²SCAN": 2.59, "PBEsol": 2.6, "RPBE": 2.41, "optB86b-vdW": 2.53}, "solution energy, eV": {"r²SCAN": -0.16, "PBEsol": -0.24, "RPBE": -0.13, "optB86b-vdW": -0.18}, "highest saddle over the guest's own element, eV": {"r²SCAN": 2.42, "PBEsol": 2.36, "RPBE": 2.28, "optB86b-vdW": 2.35}, "directions": "That barrier is for travel in all three dimensions.", "agreement": "r²SCAN, PBEsol, RPBE and optB86b-vdW put the migration barrier from 2.41 to 2.60 eV, a spread of 7% of r²SCAN's value."}, "rates": {"about": "Each is log₁₀ of a rate in s⁻¹, as ν exp(−E/kT) with that functional's energy. ν is 5.7 THz, the frequency in a sine-shaped well of the limiting hop's r²SCAN height, length and mass. That leaves out the entropy and the number of equivalent hops, which can add two or more decades, and an error of 0.1 eV is 0.75 decades at 400 °C.", "one interstitial's passages over the highest saddle": {"100 °C": {"r²SCAN": -22.2, "PBEsol": -22.4, "RPBE": -19.7, "optB86b-vdW": -21.4}, "400 °C": {"r²SCAN": -6.6, "PBEsol": -6.7, "RPBE": -5.3, "optB86b-vdW": -6.2}, "800 °C": {"r²SCAN": 0.6, "PBEsol": 0.5, "RPBE": 1.5, "optB86b-vdW": 0.9}}}, "the lowest form, in r²SCAN": {"form": "The guest lies off the sites, 2.3 Å from the nearest.", "guest's nearest atoms' distances, Å": {"Si": [2.39, 2.39, 2.4, 2.4, 2.4, 2.4, 2.4, 2.4], "Co": [2.63, 2.63, 2.63, 2.63, 2.63, 2.63]}, "guest's Bader charge, e": 0.83, "guest's Bader volume, Å³": 2.4, "guest's moment, μB": 0.0, "relaxation volume, Å³": 4.7, "atoms around the guest (x y z from it, Å)": "Si 1.38 1.38 1.38; Si -1.38 -1.38 -1.38; Si -1.38 1.38 -1.38; Si -1.38 1.38 1.38; Si 1.38 1.38 -1.38; Si 1.38 -1.38 -1.38; Si 1.38 -1.38 1.38; Si -1.38 -1.38 1.38; Co 2.63 0.00 0.00; Co -2.63 0.00 0.00; Co 0.00 0.00 2.63; Co 0.00 -2.63 0.00; Co 0.00 2.63 0.00; Co 0.00 0.00 -2.63"}, "the highest saddle, in r²SCAN": {"on a hop in which": "an atom of Co moves 2.51 Å", "that atom's nearest atoms' distances, Å": {"Si": [2.19, 2.19, 2.19, 2.19], "Co": [2.82]}, "guest's nearest atoms' distances, Å": {"Si": [2.39, 2.39, 2.41, 2.41, 2.41, 2.41, 2.44, 2.44], "Co": [2.58, 2.59, 2.64, 2.69, 2.69, 2.9]}, "guest's Bader charge, e": 0.83, "guest's Bader volume, Å³": 2.5, "guest's moment, μB": 0.0, "relaxation volume, Å³": 11.6, "atoms around the guest (x y z from it, Å)": "Si -1.30 1.44 -1.39; Si -1.30 -1.44 -1.39; Si -1.11 1.61 1.39; Si -1.11 -1.61 1.39; Si 1.43 -1.39 1.36; Si 1.43 1.39 1.36; Si 1.43 1.40 -1.40; Si 1.43 -1.40 -1.40; Co -0.02 0.00 -2.58; Co -0.07 0.00 2.59; Co 2.64 0.00 -0.01; Co 0.06 -2.69 -0.06; Co 0.07 2.69 -0.06; Co -2.59 0.00 1.31"}, "path": {"about": "Energies here are r²SCAN's with the quicker settings, over form A, which is the lowest with the final ones. These hops can be repeated without end, and each round advances the guest by 3.76 Å along [1 0 1] on average.", "forms": {"A": {"energy, eV": 0.0, "form": "The guest lies off the sites, 2.3 Å from the nearest."}, "B": {"energy, eV": 1.46, "form": "The guest lies off the sites, 2.27 Å from the nearest. Empty or shared site: Co (2.7 Å from the guest). An atom of Co (3.7 Å from the guest) lies off the sites, 2.32 Å from an atom of Si."}, "C": {"energy, eV": 1.59, "form": "The guest is on a site of Co, 0.08 Å from its centre. An atom of Co (2.4 Å from the guest) lies off the sites, 2.34 Å from an atom of Si."}}, "hops": [{"from": "A", "to": "B", "in which": "an atom of Co moves 2.51 Å", "top, eV": 2.51}, {"from": "B", "to": "C", "in which": "the guest moves 2.69 Å", "top, eV": 2.46}, {"from": "C", "to": "B", "in which": "the guest moves 2.69 Å", "top, eV": 2.46}, {"from": "B", "to": "A", "in which": "an atom of Co moves 2.51 Å", "top, eV": 2.51}]}, "run_times": ["r²SCAN relaxation of the perfect supercell, in our DFT code (192 atoms): 121 s on 16 vCPUs (AMD EPYC).", "r²SCAN single points at the full cutoff, on the fine mesh with a search for lower electronic states, and on the coarse mesh, in our DFT code, 4 runs (192 to 193 atoms): 730 to 1,442 s each on 32 vCPUs (AMD EPYC, Intel Xeon).", "single points in PBEsol, RPBE, optB86b-vdW, in our DFT code, 2 runs (192 to 193 atoms): 211 to 2,288 s each on 8 vCPUs (AMD EPYC, Intel Xeon).", "relaxations of a reference crystal or molecule in each functional, in our DFT code, 8 runs (2 to 8 atoms): 4 to 29 s each on 8 vCPUs (AMD EPYC).", "a search for forms and paths with the learned potential PET-OMat-S 1.0, which only proposes structures, 2 runs (193 atoms): 5,772 to 5,915 s each on 8 vCPUs (AMD EPYC).", "a stretch of the search for the lowest path, which is many r²SCAN relaxations and elastic bands, in our DFT code, 3 runs (193 atoms): 266 to 3,854 s each on 16 vCPUs (AMD EPYC)."]}